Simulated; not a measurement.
{"subject": "Diffusion of H along the Σ13 (320)[001] symmetric tilt boundary of Cu (fcc)", "series": ["Solutes and the host's own atoms diffusing along the Σ13 (320)[001] symmetric tilt boundary of Cu (fcc), in which the moving element changes", "Diffusion of H along grain boundaries of Cu (fcc), in which the boundary changes", "Diffusion of H along the Σ13 (320)[001] symmetric tilt boundary of metals, in which the host changes"], "method": "Plane-wave PAW r²SCAN, at a cutoff of 510 eV, with no spin–orbit coupling, zero-point energy, tunnelling or entropy. The periodic cell has 150 sites and one defect, 8.4 Å from its images. Its size is fixed, as are the atoms at its second boundary, 12.6 Å away. The perfect crystal's cell has 108 sites, and meshes that are about as dense. A learned potential proposed the defect's forms and the hops between them, some of several atoms at once, within about 4.5 Å of the boundary. An optimiser of ours then relaxed on r²SCAN's forces the forms that might be lowest, and the forms and saddles of the lowest routes, aiming at 0.03 eV/Å, on 6 k-points and with a Gaussian smearing of 0.25 eV. Those runs had no spin. Hops in which atoms pass from site to site in a ring round the cell were left out. Each relaxed hop was traced from end to end, in steps that move no atom by more than about 0.7 Å, so a short one may have no points but its ends and its top. No frequencies were calculated. Each energy is a single point on 35 k-points, with a search for lower electronic states, extrapolated from a smearing of 0.15 eV. There the program solves a few k-points and interpolates to the rest, and the search's trials take a coarser mesh. The other methods are such single points on r²SCAN's deciding structures, on 35 k-points, scaled to their own volume of Cu: PBEsol (480 eV, lengths × 0.9964) and RPBE (480 eV, lengths × 1.0269). Lengths, charges and moments are r²SCAN's. A route is a chain of hops that carries H on without end, at least partly along the named direction, and its migration barrier is its highest point over that defect's lowest form. Each activation energy counts from the lowest state in its own cell, so where the boundary binds the mover it can have a higher one than the crystal and still carry more. An activation energy adds the cost of forming that defect from the lowest state of H in the same cell, with the host's atoms taken from or given to the perfect crystal. H was made to travel only as an interstitial.", "known_errors": "In random cases without a gap, a second search, twice as hard and on another potential, changed the easiest direction's value by 0.03 eV on average (2% of the mean value), and by over 0.1 eV in 4 of 32, and the other direction's by 0.02 eV on average (1% of the mean value), and by over 0.1 eV in 3 of 32. In tests, mostly of metals' grain boundaries, a new search in a cell of about twice the area changed the easiest direction's value by 0.15 eV on average (8% of the mean value), and by over 0.1 eV in 7 of 12, and the other direction's by 0.13 eV on average (6% of the mean value), and by over 0.1 eV in 3 of 11. One ordered boundary or interface at 0 K isn't a real one, which is more disordered and has many routes.", "lab_check": "This sort missed its lab check, of activation energies in metals. Differences between guests in one metal were off by 0.41 eV, or 148% of their measured size. Differences between metals' self-diffusion were off by 0.50 eV, or 54% of their measured size. Most guests' measurements are of the triple product, which includes segregation, and were compared with the route's top over the guest in the perfect crystal. The median of three of our higher-energy boundaries stood for a polycrystal. Each was taken in its easiest direction, though a real polycrystal needs the harder ones too.", "clean_boundary": {"method": "r²SCAN", "crystal": "fcc", "sigma": 13, "disorientation_deg": 22.62, "energy_J_m2": 0.842, "excess_volume_A": 0.23, "work_of_separation_J_m2": 3.01, "roomiest_hole_radius_A": 1.97, "roomiest_hole_radius_in_the_bulk_A": 1.79, "repeat_in_coincidence_cells": 1, "found_by": "A search of 3,648 trials on interatomic potentials, ranked by the learned PET-MAD, varied the grains' slide, the boundary's number of atoms and its repeat, at the crystal's composition. r²SCAN relaxed the lowest candidates, and this is the lowest of those that ended soundly, or the simplest that ties with it. Another form lies within 3% of its energy."}, "in_the_perfect_crystal": [{"defect": "H on a site", "searched": {"PET-MAD": {"starts": 5, "forms": 1}, "r²SCAN": {"forms": 1}}, "forms": [{"form": "A", "H": {"neighbours_A": {"Cu": [1.69, 1.69, 1.69]}, "next_atom_beyond_those_A": 2.79, "Voronoi_volume_A3": 10.0, "from_the_nearest_Cu_site_A": 1.2, "Bader_charge_e": -0.24}, "over_the_lowest_form_eV": {"r²SCAN": 0.0}}], "lowest_form_over_the_lowest_state_of_H_here_eV": {"r²SCAN": 0.96, "PBEsol": 1.08, "RPBE": 0.84}}, {"defect": "H as an interstitial", "searched": {"PET-MAD": {"starts": 23, "forms": 2, "paths": 8}, "r²SCAN": {"forms": 2, "paths": 1}}, "forms": [{"form": "A", "H": {"neighbours_A": {"Cu": [1.83, 1.83, 1.83, 1.83, 1.83, 1.83]}, "next_atom_beyond_those_A": 3.11, "Voronoi_volume_A3": 6.1, "Bader_charge_e": -0.28}, "over_the_lowest_form_eV": {"r²SCAN": 0.0}}, {"form": "B", "H": {"neighbours_A": {"Cu": [1.64, 1.64, 1.64, 1.64]}, "next_atom_beyond_those_A": 2.98, "Voronoi_volume_A3": 7.0, "Bader_charge_e": -0.3}, "over_the_lowest_form_eV": {"r²SCAN": 0.21}}], "lowest_form_over_the_lowest_state_of_H_here_eV": {"r²SCAN": 0.0, "PBEsol": 0.0, "RPBE": 0.0}, "main_hops": [{"hop": 1, "between_forms": ["A", "B"], "atoms_that_move_A": [["H", 1.54]], "H_at_the_top": {"neighbours_A": {"Cu": [1.59, 1.59, 1.59]}, "next_atom_beyond_those_A": 2.13, "Voronoi_volume_A3": 6.9, "Bader_charge_e": -0.27}, "top_over_its_two_ends_eV": {"r²SCAN": [0.36, 0.15]}, "top_over_the_lowest_form_eV": {"r²SCAN": 0.36}}], "lowest_route_in_any_direction": {"hops_in_a_repeat": 2, "repeat_A": 2.53, "highest_hop": 1, "migration_barrier_eV": {"r²SCAN": 0.36, "PBEsol": 0.4, "RPBE": 0.31}}}], "at_the_boundary": [{"defect": "H on a site", "searched": {"PET-MAD": {"starts": 26, "forms": 11}, "r²SCAN": {"forms": 4}}, "forms": [{"form": "A", "H": {"height_A": 0.13, "neighbours_A": {"Cu": [1.75, 1.76, 1.79, 1.8, 1.8]}, "next_atom_beyond_those_A": 2.94, "Voronoi_volume_A3": 7.4, "from_the_nearest_Cu_site_A": 1.64, "Bader_charge_e": -0.28}, "over_the_lowest_form_eV": {"r²SCAN": 0.0}}, {"form": "B", "H": {"height_A": 0.97, "neighbours_A": {"Cu": [1.72, 1.74, 1.84, 1.88]}, "next_atom_beyond_those_A": 2.58, "Voronoi_volume_A3": 8.5, "from_the_nearest_Cu_site_A": 1.03, "Bader_charge_e": -0.26}, "over_the_lowest_form_eV": {"r²SCAN": 0.03}}], "lowest_form_over_the_lowest_state_of_H_here_eV": {"r²SCAN": 0.27, "PBEsol": 0.28, "RPBE": 0.18}}, {"defect": "H as an interstitial", "searched": {"PET-MAD": {"starts": 72, "forms": 22, "paths": 196}, "r²SCAN": {"forms": 7, "paths": 8, "further_tops_looked_at": 5}}, "forms": [{"form": "A", "H": {"height_A": 0.0, "neighbours_A": {"Cu": [1.85, 1.85, 1.85, 1.86, 2.08, 2.09]}, "next_atom_beyond_those_A": 3.1, "Voronoi_volume_A3": 7.5, "Bader_charge_e": -0.29}, "over_the_lowest_form_eV": {"r²SCAN": 0.0}}, {"form": "B", "H": {"height_A": 0.0, "neighbours_A": {"Cu": [1.7, 1.75, 1.76, 2.05, 2.06]}, "next_atom_beyond_those_A": 2.6, "Voronoi_volume_A3": 8.0, "Bader_charge_e": -0.27}, "over_the_lowest_form_eV": {"r²SCAN": 0.04}}, {"form": "C", "H": {"height_A": 1.42, "neighbours_A": {"Cu": [1.74, 1.75, 1.84, 1.84, 1.86]}, "next_atom_beyond_those_A": 2.38, "Voronoi_volume_A3": 6.8, "Bader_charge_e": -0.29}, "over_the_lowest_form_eV": {"r²SCAN": 0.13}}, {"form": "D", "H": {"height_A": 1.01, "neighbours_A": {"Cu": [1.73, 1.77, 1.79, 1.8, 1.8]}, "next_atom_beyond_those_A": 2.81, "Voronoi_volume_A3": 7.3, "Bader_charge_e": -0.26}, "over_the_lowest_form_eV": {"r²SCAN": 0.17}}, {"form": "E", "H": {"height_A": 1.26, "neighbours_A": {"Cu": [1.67, 1.68, 1.69, 1.74]}, "next_atom_beyond_those_A": 2.76, "Voronoi_volume_A3": 7.6, "Bader_charge_e": -0.31}, "over_the_lowest_form_eV": {"r²SCAN": 0.18}}, {"form": "F", "H": {"height_A": 1.16, "neighbours_A": {"Cu": [1.81, 1.82, 1.83, 1.83, 1.84, 2.14]}, "next_atom_beyond_those_A": 2.95, "Voronoi_volume_A3": 6.6, "Bader_charge_e": -0.28}, "over_the_lowest_form_eV": {"r²SCAN": 0.2}}, {"form": "G", "H": {"height_A": 1.22, "neighbours_A": {"Cu": [1.63, 1.64, 1.65, 1.65]}, "next_atom_beyond_those_A": 2.81, "Voronoi_volume_A3": 6.9, "Bader_charge_e": -0.29}, "over_the_lowest_form_eV": {"r²SCAN": 0.5}}], "lowest_form_over_the_lowest_state_of_H_here_eV": {"r²SCAN": 0.0, "PBEsol": 0.0, "RPBE": 0.0}, "main_hops": [{"hop": 1, "between_forms": ["B", "A"], "atoms_that_move_A": [["H", 1.85]], "H_at_the_top": {"height_A": 0.0, "neighbours_A": {"Cu": [1.67, 1.78, 1.78]}, "next_atom_beyond_those_A": 2.39, "Voronoi_volume_A3": 8.4, "Bader_charge_e": -0.24}, "top_over_its_two_ends_eV": {"r²SCAN": [0.14, 0.17]}, "top_over_the_lowest_form_eV": {"r²SCAN": 0.17}}, {"hop": 2, "between_forms": ["B", "B"], "atoms_that_move_A": [["H", 1.64]], "H_at_the_top": {"height_A": 0.03, "neighbours_A": {"Cu": [1.61, 1.62, 1.63]}, "next_atom_beyond_those_A": 2.52, "Voronoi_volume_A3": 8.5, "Bader_charge_e": -0.28}, "top_over_its_two_ends_eV": {"r²SCAN": [0.18, 0.18]}, "top_over_the_lowest_form_eV": {"r²SCAN": 0.22}}, {"hop": 3, "between_forms": ["E", "C"], "atoms_that_move_A": [["H", 1.26]], "H_at_the_top": {"height_A": 1.33, "neighbours_A": {"Cu": [1.65, 1.65, 1.71]}, "next_atom_beyond_those_A": 2.16, "Voronoi_volume_A3": 7.5, "Bader_charge_e": -0.28}, "top_over_its_two_ends_eV": {"r²SCAN": [0.09, 0.14]}, "top_over_the_lowest_form_eV": {"r²SCAN": 0.27}}, {"hop": 4, "between_forms": ["E", "F"], "atoms_that_move_A": [["H", 1.38]], "H_at_the_top": {"height_A": 1.2, "neighbours_A": {"Cu": [1.66, 1.66, 1.67]}, "next_atom_beyond_those_A": 2.23, "Voronoi_volume_A3": 7.3, "Bader_charge_e": -0.27}, "top_over_its_two_ends_eV": {"r²SCAN": [0.15, 0.12]}, "top_over_the_lowest_form_eV": {"r²SCAN": 0.32}}, {"hop": 5, "between_forms": ["G", "F"], "atoms_that_move_A": [["H", 1.74]], "H_at_the_top": {"height_A": 1.35, "neighbours_A": {"Cu": [1.6, 1.61, 1.61]}, "next_atom_beyond_those_A": 2.02, "Voronoi_volume_A3": 6.9, "Bader_charge_e": -0.27}, "top_over_its_two_ends_eV": {"r²SCAN": [0.08, 0.39]}, "top_over_the_lowest_form_eV": {"r²SCAN": 0.58}}, {"hop": 6, "between_forms": ["G", "D"], "atoms_that_move_A": [["H", 1.57]], "H_at_the_top": {"height_A": 1.08, "neighbours_A": {"Cu": [1.58, 1.59, 1.6]}, "next_atom_beyond_those_A": 2.09, "Voronoi_volume_A3": 7.3, "Bader_charge_e": -0.27}, "top_over_its_two_ends_eV": {"r²SCAN": [0.13, 0.45]}, "top_over_the_lowest_form_eV": {"r²SCAN": 0.62}}], "lowest_route_along_[001]": {"hops_in_a_repeat": 3, "repeat_A": {"[001]": 3.58, "[2-30]": 0.0}, "highest_hop": 2, "migration_barrier_eV": {"r²SCAN": 0.22, "PBEsol": 0.29, "RPBE": 0.17}}, "lowest_route_along_[2-30]": {"hops_in_a_repeat": 6, "repeat_A": {"[001]": 1.79, "[2-30]": 6.45}, "highest_hop": 6, "migration_barrier_eV": {"r²SCAN": 0.62, "PBEsol": 0.68, "RPBE": 0.52}}}], "result": {"in the perfect crystal": {"carried_in_r²SCAN_by": "H as an interstitial", "activation_energy_eV": {"r²SCAN": 0.36, "PBEsol": 0.4, "RPBE": 0.31}}, "along [001]": {"carried_in_r²SCAN_by": "H as an interstitial", "activation_energy_eV": {"r²SCAN": 0.22, "PBEsol": 0.29, "RPBE": 0.17}}, "along [2-30]": {"carried_in_r²SCAN_by": "H as an interstitial", "activation_energy_eV": {"r²SCAN": 0.62, "PBEsol": 0.68, "RPBE": 0.52}}, "segregation_energy_eV_negative_if_bound": {"r²SCAN": -0.26, "PBEsol": -0.25, "RPBE": -0.19}, "easiest_top_over_the_lowest_state_in_the_perfect_crystal_eV": {"r²SCAN": -0.04, "PBEsol": 0.03, "RPBE": -0.02}, "easiest_direction_less_the_perfect_crystal_eV": {"r²SCAN": -0.15, "PBEsol": -0.11, "RPBE": -0.15}, "agreement": "The methods agree on the sign. In r²SCAN, PBEsol and RPBE the activation energy is lower along the boundary. They span 0.04 eV, or 27% of the largest.", "with_the_segregation_energy_counted": {"about": "That difference plus the segregation energy is the change in the activation energy of the flux of H, while it's dilute and in equilibrium with the perfect crystal. A strongly bound one soon fills its sites, and then gains less.", "easiest_direction_less_the_perfect_crystal_eV": {"r²SCAN": -0.4, "PBEsol": -0.37, "RPBE": -0.34}, "agreement": "The methods agree on the sign. In r²SCAN, PBEsol and RPBE that flux has a lower activation energy along the boundary. They span 0.06 eV, or 15% of the largest."}, "log10_rates": {"about": "The common logarithm of (kT/h) exp(−E/kT), per second, with that activation energy as E. The prefactor is assumed, and entropies and correlation are left out, so it may be off by a few powers of ten.", "at_100_C": {"easiest direction": {"r²SCAN": 9.9, "PBEsol": 9.0, "RPBE": 10.6, "spread": 1.6}, "perfect crystal": {"r²SCAN": 8.0, "PBEsol": 7.5, "RPBE": 8.7, "spread": 1.2}}, "at_400_C": {"easiest direction": {"r²SCAN": 11.5, "PBEsol": 11.0, "RPBE": 11.9, "spread": 0.9}, "perfect crystal": {"r²SCAN": 10.5, "PBEsol": 10.2, "RPBE": 10.8, "spread": 0.6}}}}, "structures": {"of": "H as an interstitial, at the boundary, relaxed in r²SCAN", "cell_A": [[5.3635, 6.4461, 0.0], [-5.3635, 6.4461, 0.0], [0.0, 0.0, 25.2424]], "boundary_at_z_A": 12.62, "symbols": "Cu Cu Cu Cu Cu Cu Cu Cu Cu Cu Cu Cu Cu Cu Cu Cu Cu Cu Cu Cu Cu Cu Cu Cu Cu Cu Cu Cu Cu Cu Cu Cu Cu Cu Cu Cu Cu Cu Cu Cu Cu Cu Cu Cu Cu Cu Cu Cu Cu Cu Cu Cu Cu Cu Cu Cu Cu Cu Cu Cu Cu Cu Cu Cu Cu Cu Cu Cu Cu Cu Cu Cu Cu Cu Cu Cu Cu Cu Cu Cu Cu Cu Cu Cu Cu Cu Cu Cu Cu Cu Cu Cu Cu Cu Cu Cu Cu Cu Cu Cu Cu Cu Cu Cu Cu Cu Cu Cu Cu Cu Cu Cu Cu Cu Cu Cu Cu Cu Cu Cu Cu Cu Cu Cu Cu Cu Cu Cu Cu Cu Cu Cu Cu Cu Cu Cu Cu Cu Cu Cu Cu Cu Cu Cu Cu Cu Cu Cu Cu Cu H", "lowest_form_A": [[-0.0, 8.95, 0.0], [1.79, 12.72, 0.0], [-0.0, 11.37, 1.13], [1.79, 7.45, 1.27], [1.79, 9.88, 1.74], [1.79, 9.88, 23.51], [1.79, 7.45, 23.97], [-0.0, 11.37, 24.11], [1.79, 2.5, 0.0], [3.58, 6.27, 0.0], [1.79, 4.93, 1.13], [3.58, 1.01, 1.27], [3.58, 3.43, 1.74], [3.58, 3.43, 23.51], [3.58, 1.01, 23.97], [1.79, 4.93, 24.11], [3.58, 8.95, 0.0], [5.36, 12.72, 0.0], [3.58, 11.37, 1.13], [5.36, 7.45, 1.27], [5.36, 9.88, 1.74], [5.36, 9.88, 23.51], [5.36, 7.45, 23.97], [3.58, 11.37, 24.11], [1.79, 12.4, 2.45], [0.0, 8.45, 2.72], [0.0, 10.88, 3.44], [1.79, 6.96, 3.82], [1.79, 9.41, 4.28], [1.79, 11.89, 4.88], [0.0, 7.94, 5.26], [0.0, 10.4, 5.85], [-1.79, 6.44, 6.31], [1.79, 8.93, 6.76], [1.79, 11.39, 7.35], [-0.0, 7.44, 7.74], [0.0, 9.92, 8.33], [0.0, 12.37, 8.8], [1.79, 8.45, 9.18], [1.79, 10.88, 9.9], [0.0, 6.92, 10.17], [-0.0, 9.45, 10.88], [-0.0, 11.88, 11.35], [1.79, 7.95, 11.49], [-0.01, 6.64, 12.62], [1.79, 10.38, 12.62], [1.79, 7.95, 13.76], [-0.0, 11.88, 13.9], [0.0, 9.45, 14.36], [0.0, 6.92, 15.08], [1.79, 10.88, 15.34], [1.79, 8.45, 16.06], [0.0, 12.37, 16.44], [0.0, 9.92, 16.91], [0.0, 7.44, 17.51], [1.79, 11.39, 17.89], [1.79, 8.93, 18.49], [-1.79, 6.44, 18.94], [0.0, 10.4, 19.39], [0.0, 7.94, 19.99], [1.79, 11.89, 20.36], [1.79, 9.41, 20.96], [1.79, 6.96, 21.43], [0.0, 10.88, 21.8], [0.0, 8.45, 22.53], [1.79, 12.4, 22.79], [3.58, 5.95, 2.45], [1.79, 2.01, 2.71], [1.79, 4.43, 3.44], [3.58, 0.51, 3.81], [3.58, 2.96, 4.28], [3.58, 5.45, 4.88], [1.79, 1.5, 5.26], [1.79, 3.95, 5.86], [0.0, -0.0, 6.31], [3.58, 2.48, 6.76], [3.58, 4.94, 7.35], [1.79, 0.99, 7.73], [1.79, 3.48, 8.33], [1.79, 5.92, 8.8], [3.58, 2.01, 9.18], [3.59, 4.43, 9.88], [1.79, 0.48, 10.17], [1.79, 3.0, 10.86], [1.79, 5.44, 11.34], [3.58, 1.5, 11.48], [1.79, 0.17, 12.62], [3.63, 3.93, 12.62], [3.58, 1.5, 13.76], [1.79, 5.44, 13.91], [1.79, 3.0, 14.39], [1.79, 0.48, 15.07], [3.59, 4.43, 15.36], [3.58, 2.01, 16.06], [1.79, 5.92, 16.44], [1.79, 3.48, 16.91], [1.79, 0.99, 17.51], [3.58, 4.94, 17.89], [3.58, 2.48, 18.48], [0.0, -0.0, 18.94], [1.79, 3.95, 19.39], [1.79, 1.5, 19.99], [3.58, 5.45, 20.36], [3.58, 2.96, 20.96], [3.58, 0.51, 21.43], [1.79, 4.43, 21.8], [1.79, 2.01, 22.53], [3.58, 5.95, 22.79], [5.36, 12.4, 2.45], [3.58, 8.45, 2.72], [3.58, 10.88, 3.44], [5.36, 6.96, 3.81], [5.36, 9.41, 4.28], [5.36, 11.89, 4.88], [3.58, 7.94, 5.26], [3.57, 10.4, 5.85], [1.79, 6.44, 6.31], [5.36, 8.93, 6.76], [5.36, 11.39, 7.35], [3.58, 7.44, 7.74], [3.57, 9.92, 8.33], [3.57, 12.37, 8.8], [5.36, 8.45, 9.18], [5.35, 10.88, 9.88], [3.57, 6.92, 10.17], [3.58, 9.45, 10.88], [3.58, 11.87, 11.35], [5.36, 7.95, 11.48], [3.58, 6.64, 12.62], [5.31, 10.37, 12.62], [5.36, 7.95, 13.76], [3.58, 11.88, 13.9], [3.58, 9.45, 14.36], [3.58, 6.92, 15.08], [5.35, 10.88, 15.36], [5.36, 8.45, 16.06], [3.57, 12.37, 16.44], [3.57, 9.92, 16.91], [3.58, 7.44, 17.51], [5.36, 11.39, 17.89], [5.36, 8.93, 18.48], [1.79, 6.44, 18.93], [3.57, 10.4, 19.39], [3.58, 7.94, 19.99], [5.36, 11.89, 20.36], [5.36, 9.41, 20.96], [5.36, 6.96, 21.43], [3.58, 10.88, 21.8], [3.58, 8.45, 22.53], [5.36, 12.4, 22.79], [1.79, 4.1, 12.62]], "top_of_the_easiest_route_A": [[0.0, 8.95, 0.0], [1.79, 12.72, 0.0], [0.0, 11.37, 1.13], [1.79, 7.45, 1.27], [1.79, 9.88, 1.74], [1.79, 9.88, 23.51], [1.79, 7.45, 23.97], [0.0, 11.37, 24.11], [1.79, 2.5, 0.0], [3.58, 6.27, 0.0], [1.79, 4.93, 1.13], [3.58, 1.01, 1.27], [3.58, 3.43, 1.74], [3.58, 3.43, 23.51], [3.58, 1.01, 23.97], [1.79, 4.93, 24.11], [3.58, 8.95, 0.0], [5.36, 12.72, 0.0], [3.58, 11.37, 1.13], [5.36, 7.45, 1.27], [5.36, 9.88, 1.74], [5.36, 9.88, 23.51], [5.36, 7.45, 23.97], [3.58, 11.37, 24.11], [1.79, 12.4, 2.45], [0.0, 8.45, 2.71], [0.0, 10.88, 3.44], [1.79, 6.96, 3.81], [1.79, 9.41, 4.28], [1.79, 11.89, 4.88], [0.0, 7.94, 5.25], [0.0, 10.4, 5.86], [-1.79, 6.44, 6.3], [1.79, 8.93, 6.76], [1.78, 11.39, 7.36], [-0.0, 7.44, 7.73], [0.0, 9.92, 8.34], [-0.0, 12.36, 8.81], [1.79, 8.45, 9.18], [1.79, 10.87, 9.9], [-0.0, 6.95, 10.17], [0.0, 9.43, 10.89], [0.0, 11.84, 11.35], [1.82, 7.97, 11.49], [0.0, 6.68, 12.62], [1.82, 10.36, 12.62], [1.82, 7.97, 13.76], [0.0, 11.82, 13.89], [0.0, 9.43, 14.35], [0.0, 6.94, 15.08], [1.8, 10.86, 15.34], [1.79, 8.44, 16.07], [0.0, 12.36, 16.43], [0.0, 9.91, 16.9], [0.0, 7.43, 17.51], [1.78, 11.38, 17.88], [1.79, 8.93, 18.49], [-1.79, 6.44, 18.94], [0.0, 10.4, 19.39], [0.0, 7.94, 19.99], [1.79, 11.89, 20.36], [1.79, 9.4, 20.96], [1.79, 6.96, 21.43], [0.0, 10.87, 21.8], [0.0, 8.45, 22.53], [1.79, 12.4, 22.79], [3.58, 5.95, 2.45], [1.79, 2.01, 2.71], [1.79, 4.43, 3.44], [3.58, 0.51, 3.81], [3.58, 2.96, 4.28], [3.58, 5.44, 4.88], [1.79, 1.5, 5.25], [1.79, 3.95, 5.85], [-0.0, -0.01, 6.31], [3.58, 2.48, 6.76], [3.58, 4.94, 7.36], [1.79, 0.99, 7.72], [1.79, 3.47, 8.32], [1.78, 5.93, 8.79], [3.57, 2.0, 9.18], [3.57, 4.42, 9.9], [1.8, 0.47, 10.16], [1.76, 3.01, 10.84], [1.78, 5.45, 11.33], [3.54, 1.52, 11.49], [1.8, 0.1, 12.62], [3.54, 3.92, 12.62], [3.54, 1.52, 13.76], [1.78, 5.44, 13.91], [1.76, 3.0, 14.4], [1.8, 0.46, 15.09], [3.57, 4.41, 15.34], [3.57, 2.0, 16.07], [1.78, 5.92, 16.46], [1.78, 3.47, 16.92], [1.79, 0.98, 17.52], [3.58, 4.94, 17.88], [3.58, 2.48, 18.49], [0.0, -0.01, 18.93], [1.79, 3.95, 19.39], [1.79, 1.49, 19.99], [3.58, 5.44, 20.36], [3.58, 2.96, 20.96], [3.58, 0.51, 21.43], [1.79, 4.43, 21.81], [1.79, 2.0, 22.53], [3.58, 5.95, 22.79], [5.36, 12.4, 2.45], [3.58, 8.45, 2.71], [3.58, 10.88, 3.44], [5.36, 6.96, 3.81], [5.36, 9.41, 4.28], [5.36, 11.89, 4.88], [3.57, 7.94, 5.25], [3.57, 10.4, 5.85], [1.79, 6.44, 6.3], [5.36, 8.93, 6.75], [5.36, 11.39, 7.34], [3.58, 7.44, 7.72], [3.58, 9.92, 8.32], [3.58, 12.37, 8.79], [5.36, 8.45, 9.17], [5.36, 10.9, 9.86], [3.57, 6.91, 10.16], [3.6, 9.46, 10.84], [3.58, 11.9, 11.33], [5.36, 7.87, 11.46], [3.56, 6.55, 12.62], [5.36, 10.6, 12.61], [5.36, 7.84, 13.8], [3.59, 11.89, 13.91], [3.61, 9.45, 14.4], [3.56, 6.9, 15.09], [5.36, 10.9, 15.38], [5.36, 8.44, 16.08], [3.58, 12.37, 16.46], [3.58, 9.91, 16.92], [3.58, 7.43, 17.52], [5.36, 11.38, 17.9], [5.36, 8.92, 18.5], [1.79, 6.44, 18.94], [3.57, 10.4, 19.39], [3.58, 7.94, 19.99], [5.36, 11.89, 20.37], [5.36, 9.41, 20.97], [5.36, 6.96, 21.43], [3.57, 10.87, 21.81], [3.58, 8.45, 22.53], [5.36, 12.4, 22.8], [0.01, 2.54, 12.65]]}, "run_times": ["search for forms and paths on the learned potential PET-MAD, 12 runs (108 to 151 atoms): 2 to 374 s each on 8 vCPUs (AMD EPYC, Intel Xeon).", "search for forms and paths on the learned potential PET-MAD (151 atoms): 2,485 s on 16 vCPUs (AMD EPYC).", "force constants on the learned potential PET-MAD, from which DFT's optimiser starts, 9 runs (150 to 151 atoms): 47 to 203 s each on 8 vCPUs (AMD EPYC, Intel Xeon).", "r²SCAN relaxations of forms, paths and saddles in the DFT code, 10 runs (150 to 151 atoms): 21 to 57 s each on one H100.", "r²SCAN single point, with a search for lower electronic states, in the DFT code, 16 runs (108 to 151 atoms): 42 to 65 s each on one H100.", "PBEsol stresses of the perfect crystal, for its lattice, in the DFT code (1 atoms): 4 s on 16 vCPUs (AMD EPYC).", "PBEsol single point, with a search for lower electronic states, in the DFT code, 11 runs (108 to 151 atoms): 22 to 41 s each on one H100.", "RPBE stresses of the perfect crystal, for its lattice, in the DFT code (1 atoms): 5 s on 16 vCPUs (AMD EPYC).", "RPBE single point, with a search for lower electronic states, in the DFT code, 11 runs (108 to 151 atoms): 26 to 33 s each on one H100.", "r²SCAN single point, with a search for lower electronic states, in the DFT code, 5 runs (108 to 150 atoms): 494 to 989 s each on 16 vCPUs (AMD EPYC).", "r²SCAN relaxations of forms, paths and saddles in the DFT code, 4 runs (108 to 109 atoms): 180 to 434 s each on 8 vCPUs (AMD EPYC, AMD EPYC 9755).", "PBEsol single point, with a search for lower electronic states, in the DFT code, 2 runs (109 atoms): 425 to 431 s each on 16 vCPUs (AMD EPYC 9755).", "RPBE single point, with a search for lower electronic states, in the DFT code, 2 runs (109 atoms): 459 to 917 s each on 16 vCPUs (Intel Xeon 6975P-C, Intel Xeon Platinum 8375C)."]}